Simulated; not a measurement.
{"series": "Zn clusters on bare θ-TaN(0001), ending in Ta", "what_changes": "the number of atoms", "about": "These values are gathered from the members' own records, and the series may have further members that aren't given here. A pair of members is compared in the methods that have both. The methods disagree on it if two put it in opposite orders, each by more than any stated margin, and it's otherwise too close to tell if one is within that margin. Signs are counted likewise. A percentage is null where the mean size is within the margin. Agreement between methods doesn't show that they're right.", "quantities": [{"quantity": "heaped less flat, for the whole cluster (positive if flat is lower), in eV", "methods_and_checks": ["Slab DFT in our DFT code, on the lowest flat and heaped clusters that a search with learned potentials and DFT found. Each semilocal method relaxed those, and any hybrid's or VASP's values are single points. A positive binding is a gain. One that breaks or much stretches a bond of the slab counts as reacted, and is used only where no other was found, or where most clusters react. A cluster is heaped if an atom sits on top of others, or stands over 1.2 Å above one and clearly further from the slab, so an upright one counts. Any other is called flat, and can be tilted, puckered or even three-dimensional. Either may be a saddle. This method missed our own marks against measurements. In r²SCAN+rVV10, dimers' binding on metals had a median error of 47% (0.09 eV; always guessing the measured median gives 34%), too strong in 6 of 14, with the right sign in 10 of 11 changes over 0.1 eV. Lone atoms' binding, nearly all on metals, had a median error of 26% (0.53 eV; always guessing the measured median gives 15%), too strong in 21 of 26, with the right sign in 48 of 62 changes over 0.1 eV. Whether the flat cluster of six is the lower gave the observed wetting in 50 of 59 pairs, and wrongly said 'wets' in 9 and 'does not wet' in 0, while guessing that metals alone are wetted gets 50. No nitride, silica or passivated face was among these. The search can miss a form's lowest cluster, and the slab, its mesh or a sheet's cell can be too small. A search of twice the effort from another seed, on 25 random pairs whose surface mostly stays intact, ended over 0.1 eV lower for 8 of 129 structures and as much higher for 1 (by at most 1.2 eV, or 11% of that one's binding against free atoms). It found 6 forms that the first hadn't, and missed 3. With a denser mesh (and a metal one layer thicker) or a wider sheet, the binding per atom of 12 clusters of four against free atoms moved by at most 0.09 eV (2%). Heaped less flat moved by at most 0.11 eV (10% of its mean size), but for one case whose new search missed the lowest heap, by 2.0 eV."], "members": [{"member": "2 atoms", "note": "Its own record lists doubts.", "PBEsol": 1.38, "r²SCAN+rVV10": 1.47, "RPBE": 0.94}, {"member": "3 atoms", "note": "Its own record lists doubts.", "PBEsol": 1.31, "r²SCAN+rVV10": 1.51, "RPBE": 1.08}, {"member": "4 atoms", "note": "Its own record lists doubts.", "PBEsol": 1.21, "r²SCAN+rVV10": 1.29, "RPBE": 0.92}, {"member": "6 atoms", "note": "Its own record lists doubts.", "PBEsol": 0.44, "r²SCAN+rVV10": 0.47, "RPBE": 0.33}], "agreement": {"all methods": {"on_each_member's_sign": {"agree": 4, "disagree": 0}, "on_each_pair's_order": {"agree": 4, "disagree": 1, "too_close_to_tell": 1}}, "r²SCAN+rVV10 against PBEsol": {"on_each_member's_sign": {"agree": 4, "disagree": 0}, "on_each_pair's_order": {"agree": 5, "disagree": 0, "too_close_to_tell": 1}, "mean_absolute_difference_as_percent_of_the_mean_size": 9.2, "mean_absolute_difference_in_changes_between_members_as_percent_of_their_mean_size": 17.8}, "RPBE against PBEsol": {"on_each_member's_sign": {"agree": 4, "disagree": 0}, "on_each_pair's_order": {"agree": 4, "disagree": 1, "too_close_to_tell": 1}, "mean_difference": -0.267, "mean_absolute_difference_as_percent_of_the_mean_size": 24.7, "mean_absolute_difference_in_changes_between_members_as_percent_of_their_mean_size": 36.0}}}, {"quantity": "binding of the last atom, against a lone adatom, in eV", "methods_and_checks": ["Slab DFT in our DFT code, on the lowest flat and heaped clusters that a search with learned potentials and DFT found. Each semilocal method relaxed those, and any hybrid's or VASP's values are single points. A positive binding is a gain. One that breaks or much stretches a bond of the slab counts as reacted, and is used only where no other was found, or where most clusters react. A cluster is heaped if an atom sits on top of others, or stands over 1.2 Å above one and clearly further from the slab, so an upright one counts. Any other is called flat, and can be tilted, puckered or even three-dimensional. Either may be a saddle. This method missed our own marks against measurements. In r²SCAN+rVV10, dimers' binding on metals had a median error of 47% (0.09 eV; always guessing the measured median gives 34%), too strong in 6 of 14, with the right sign in 10 of 11 changes over 0.1 eV. Lone atoms' binding, nearly all on metals, had a median error of 26% (0.53 eV; always guessing the measured median gives 15%), too strong in 21 of 26, with the right sign in 48 of 62 changes over 0.1 eV. Whether the flat cluster of six is the lower gave the observed wetting in 50 of 59 pairs, and wrongly said 'wets' in 9 and 'does not wet' in 0, while guessing that metals alone are wetted gets 50. No nitride, silica or passivated face was among these. The search can miss a form's lowest cluster, and the slab, its mesh or a sheet's cell can be too small. A search of twice the effort from another seed, on 25 random pairs whose surface mostly stays intact, ended over 0.1 eV lower for 8 of 129 structures and as much higher for 1 (by at most 1.2 eV, or 11% of that one's binding against free atoms). It found 6 forms that the first hadn't, and missed 3. With a denser mesh (and a metal one layer thicker) or a wider sheet, the binding per atom of 12 clusters of four against free atoms moved by at most 0.09 eV (2%). Heaped less flat moved by at most 0.11 eV (10% of its mean size), but for one case whose new search missed the lowest heap, by 2.0 eV."], "members": [{"member": "2 atoms", "note": "Its own record lists doubts."}, {"member": "3 atoms", "note": "Its own record lists doubts.", "PBEsol": 0.03, "RPBE": -0.03}, {"member": "4 atoms", "note": "Its own record lists doubts.", "RPBE": -0.07}, {"member": "5 atoms", "note": "Its own record lists doubts.", "PBEsol": 0.23, "RPBE": -0.06}, {"member": "6 atoms", "note": "Its own record lists doubts.", "PBEsol": 0.15, "RPBE": 0.0}]}, {"quantity": "energy per atom over the bulk metal, in eV", "methods_and_checks": ["Slab DFT in our DFT code, on the lowest flat and heaped clusters that a search with learned potentials and DFT found. Each semilocal method relaxed those, and any hybrid's or VASP's values are single points. A positive binding is a gain. One that breaks or much stretches a bond of the slab counts as reacted, and is used only where no other was found, or where most clusters react. A cluster is heaped if an atom sits on top of others, or stands over 1.2 Å above one and clearly further from the slab, so an upright one counts. Any other is called flat, and can be tilted, puckered or even three-dimensional. Either may be a saddle. This method missed our own marks against measurements. In r²SCAN+rVV10, dimers' binding on metals had a median error of 47% (0.09 eV; always guessing the measured median gives 34%), too strong in 6 of 14, with the right sign in 10 of 11 changes over 0.1 eV. Lone atoms' binding, nearly all on metals, had a median error of 26% (0.53 eV; always guessing the measured median gives 15%), too strong in 21 of 26, with the right sign in 48 of 62 changes over 0.1 eV. Whether the flat cluster of six is the lower gave the observed wetting in 50 of 59 pairs, and wrongly said 'wets' in 9 and 'does not wet' in 0, while guessing that metals alone are wetted gets 50. No nitride, silica or passivated face was among these. The search can miss a form's lowest cluster, and the slab, its mesh or a sheet's cell can be too small. A search of twice the effort from another seed, on 25 random pairs whose surface mostly stays intact, ended over 0.1 eV lower for 8 of 129 structures and as much higher for 1 (by at most 1.2 eV, or 11% of that one's binding against free atoms). It found 6 forms that the first hadn't, and missed 3. With a denser mesh (and a metal one layer thicker) or a wider sheet, the binding per atom of 12 clusters of four against free atoms moved by at most 0.09 eV (2%). Heaped less flat moved by at most 0.11 eV (10% of its mean size), but for one case whose new search missed the lowest heap, by 2.0 eV."], "members": [{"member": "2 atoms", "note": "Its own record lists doubts.", "PBEsol": -0.46, "r²SCAN+rVV10": -0.53, "RPBE": -0.61}, {"member": "3 atoms", "note": "Its own record lists doubts.", "PBEsol": -0.48, "r²SCAN+rVV10": -0.55, "RPBE": -0.61}, {"member": "4 atoms", "note": "Its own record lists doubts.", "PBEsol": -0.49, "r²SCAN+rVV10": -0.53, "RPBE": -0.61}, {"member": "5 atoms", "note": "Its own record lists doubts.", "PBEsol": -0.53, "r²SCAN+rVV10": -0.57, "RPBE": -0.61}, {"member": "6 atoms", "note": "Its own record lists doubts.", "PBEsol": -0.55, "r²SCAN+rVV10": -0.58, "RPBE": -0.61}], "agreement": {"margin": 0.04, "all methods": {"on_each_member's_sign": {"agree": 5, "disagree": 0}, "on_each_pair's_order": {"agree": 0, "disagree": 0, "too_close_to_tell": 10}}, "r²SCAN+rVV10 against PBEsol": {"on_each_member's_sign": {"agree": 5, "disagree": 0}, "on_each_pair's_order": {"agree": 2, "disagree": 0, "too_close_to_tell": 8}, "mean_absolute_difference_as_percent_of_the_mean_size": 10.0, "mean_absolute_difference_in_changes_between_members_as_percent_of_their_mean_size": 47.8}, "RPBE against PBEsol": {"on_each_member's_sign": {"agree": 5, "disagree": 0}, "on_each_pair's_order": {"agree": 0, "disagree": 0, "too_close_to_tell": 10}, "mean_difference": -0.108, "mean_absolute_difference_as_percent_of_the_mean_size": 21.5, "mean_absolute_difference_in_changes_between_members_as_percent_of_their_mean_size": 100.0}}}]}